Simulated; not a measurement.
{"formula": "La6MgSn2S14", "space_group": "P3", "property": "Raman spectrum", "method": {"name": "harmonic modes at Γ, from force constants, Born charges and Raman tensors by perturbation theory in r²SCAN, with Placzek's formula for a powder's areas at 532 nm and 300 K, off resonance", "program": "The DFT code, with our own scripts for the modes, their symmetries and their areas", "known_error": "In our tests on 40 insulators, half of 110 measured Raman lines were met within 1.4%, and nine in ten within 7%; the line of largest area was the one that is measured strongest in 8 of 10 crystals (whose spectra we took from memory), and no efficiency was set against a measured one."}, "notes": ["Strongest means of largest area. Widths aren't calculated, and a narrow line may stand taller.", "Only a few kinds of bond are examined in naming a mode's motion, so it may also stretch others.", "Stability away from Γ wasn't calculated.", "The values leave out spin–orbit coupling.", "The remaining notes are on the crystal's structure and ground state.", "The gap in r²SCAN is typically 20 to 30% too narrow, by our tests."], "caution": "Some of these results are doubtful; see the notes after them.", "values": {"lines_allowed_by_symmetry": 44, "strongest_line_cm-1": 343, "strongest_line_percent_of_area": 20, "strongest_line_efficiency_1e-9_per_cm_per_sr": 850, "total_efficiency_1e-9_per_cm_per_sr": 4200, "lines": [{"frequency_cm-1": 49, "symmetry": "A", "area_percent_of_strongest": null, "kinetic_energy_and_motion": "La 82%, S 17%"}, {"frequency_cm-1": 68, "symmetry": "E", "area_percent_of_strongest": 6, "kinetic_energy_and_motion": "La 48%, Sn 37%, S 16%"}, {"frequency_cm-1": 73, "symmetry": "E", "area_percent_of_strongest": 6, "kinetic_energy_and_motion": "La 56%, Sn 32%"}, {"frequency_cm-1": 78, "symmetry": "A", "area_percent_of_strongest": 3, "kinetic_energy_and_motion": "La 56%, Sn 29%"}, {"frequency_cm-1": 79, "symmetry": "E", "area_percent_of_strongest": 3, "kinetic_energy_and_motion": "La 87%"}, {"frequency_cm-1": 86, "symmetry": "A", "area_percent_of_strongest": 1, "kinetic_energy_and_motion": "La 78%"}, {"frequency_cm-1": 91, "symmetry": "E", "area_percent_of_strongest": 2, "kinetic_energy_and_motion": "La 44%, Sn 38%, S 17%"}, {"frequency_cm-1": 95, "symmetry": "E", "area_percent_of_strongest": 4, "kinetic_energy_and_motion": "La 74%, Sn 16%"}, {"frequency_cm-1": 100, "symmetry": "A", "area_percent_of_strongest": 12, "kinetic_energy_and_motion": "S 52%, La 27%"}, {"frequency_cm-1": 110, "symmetry": "E", "area_percent_of_strongest": 2, "kinetic_energy_and_motion": "La 77%"}, {"frequency_cm-1": 112, "symmetry": "E", "area_percent_of_strongest": 1, "kinetic_energy_and_motion": "La 77%, S 16%"}, {"frequency_cm-1": 114, "symmetry": "A", "area_percent_of_strongest": 5, "kinetic_energy_and_motion": "La 45%, Sn 36%, S 18%"}, {"frequency_cm-1": 126, "symmetry": "A", "area_percent_of_strongest": 1, "kinetic_energy_and_motion": "La 61%, S 20%, Sn 17%"}, {"frequency_cm-1": 134, "symmetry": "E", "area_percent_of_strongest": 19, "kinetic_energy_and_motion": "S 90%"}, {"frequency_cm-1": 134, "symmetry": "A", "area_percent_of_strongest": 4, "kinetic_energy_and_motion": "La 61%, Sn 23%, S 16%"}, {"frequency_cm-1": 154, "symmetry": "E", "area_percent_of_strongest": 13, "kinetic_energy_and_motion": "S 88%"}, {"frequency_cm-1": 158, "symmetry": "A", "area_percent_of_strongest": 7, "kinetic_energy_and_motion": "La 86%"}, {"frequency_cm-1": 161, "symmetry": "E", "area_percent_of_strongest": 7, "kinetic_energy_and_motion": "S 83%, La 15%"}, {"frequency_cm-1": 174, "symmetry": "A", "area_percent_of_strongest": "<1", "kinetic_energy_and_motion": "S 90%"}, {"frequency_cm-1": 178, "symmetry": "E", "area_percent_of_strongest": 6, "kinetic_energy_and_motion": "S 89%; turns SnS₄ groups"}, {"frequency_cm-1": 179, "symmetry": "A", "area_percent_of_strongest": 2, "kinetic_energy_and_motion": "S 80%"}, {"frequency_cm-1": 181, "symmetry": "A", "area_percent_of_strongest": 3, "kinetic_energy_and_motion": "S 82%"}, {"frequency_cm-1": 183, "symmetry": "E", "area_percent_of_strongest": 44, "kinetic_energy_and_motion": "S 93%; bends SnS₄ groups"}, {"frequency_cm-1": 194, "symmetry": "E", "area_percent_of_strongest": 17, "kinetic_energy_and_motion": "S 94%"}, {"frequency_cm-1": 197, "symmetry": "E", "area_percent_of_strongest": 13, "kinetic_energy_and_motion": "S 91%; bends SnS₄ groups"}, {"frequency_cm-1": 201, "symmetry": "A", "area_percent_of_strongest": 5, "kinetic_energy_and_motion": "S 87%"}, {"frequency_cm-1": 203, "symmetry": "E", "area_percent_of_strongest": 8, "kinetic_energy_and_motion": "S 91%"}, {"frequency_cm-1": 213, "symmetry": "A", "area_percent_of_strongest": "<1", "kinetic_energy_and_motion": "S 49%, Mg 43%; stretches Mg–S"}, {"frequency_cm-1": 217, "symmetry": "A", "area_percent_of_strongest": 8, "kinetic_energy_and_motion": "S 87%"}, {"frequency_cm-1": 231, "symmetry": "E", "area_percent_of_strongest": 7, "kinetic_energy_and_motion": "S 82%"}, {"frequency_cm-1": 233, "symmetry": "A", "area_percent_of_strongest": "<1", "kinetic_energy_and_motion": "S 84%"}, {"frequency_cm-1": 236, "symmetry": "A", "area_percent_of_strongest": 2, "kinetic_energy_and_motion": "S 95%"}, {"frequency_cm-1": 238, "symmetry": "E", "area_percent_of_strongest": 20, "kinetic_energy_and_motion": "S 92%; bends SnS₄ groups"}, {"frequency_cm-1": 248, "symmetry": "A", "area_percent_of_strongest": 2, "kinetic_energy_and_motion": "S 94%"}, {"frequency_cm-1": 257, "symmetry": "E", "area_percent_of_strongest": 2, "kinetic_energy_and_motion": "S 51%, Mg 44%; stretches Mg–S"}, {"frequency_cm-1": 263, "symmetry": "A", "area_percent_of_strongest": "<1", "kinetic_energy_and_motion": "S 96%"}, {"frequency_cm-1": 282, "symmetry": "E", "area_percent_of_strongest": "<1", "kinetic_energy_and_motion": "S 96%"}, {"frequency_cm-1": 303, "symmetry": "E", "area_percent_of_strongest": 1, "kinetic_energy_and_motion": "S 74%, Mg 22%"}, {"frequency_cm-1": 343, "symmetry": "E", "area_percent_of_strongest": 19, "kinetic_energy_and_motion": "S 81%, Sn 18%; stretches Sn–S antisymmetrically"}, {"frequency_cm-1": 343, "symmetry": "A", "area_percent_of_strongest": 100, "kinetic_energy_and_motion": "S 98%; stretches Sn–S symmetrically"}, {"frequency_cm-1": 345, "symmetry": "A", "area_percent_of_strongest": 94, "kinetic_energy_and_motion": "S 99%; stretches Sn–S symmetrically"}, {"frequency_cm-1": 354, "symmetry": "E", "area_percent_of_strongest": 15, "kinetic_energy_and_motion": "S 80%, Sn 19%; stretches Sn–S antisymmetrically"}, {"frequency_cm-1": 392, "symmetry": "A", "area_percent_of_strongest": 9, "kinetic_energy_and_motion": "S 82%, Sn 18%; stretches Sn–S antisymmetrically"}, {"frequency_cm-1": 395, "symmetry": "A", "area_percent_of_strongest": 17, "kinetic_energy_and_motion": "S 82%, Sn 18%; stretches Sn–S antisymmetrically"}], "optical_modes_by_where_symmetry_allows_them": {"Raman and infrared": "22A + 22E"}, "mean_electronic_permittivity": 6.45}, "structure": {"cell": {"a": 10.38, "c": 6.04}, "sites": [["La", "3d", 0.1323, 0.3577, 0], ["La", "3d", 0.356, 0.2226, 0.4949], ["Mg", "1a", 0, 0, 0.7741], ["Sn", "1b", "1/3", "2/3", 0.4249], ["Sn", "1c", "2/3", "1/3", 0.9164], ["S", "1b", "1/3", "2/3", 0.8137], ["S", "1c", "2/3", "1/3", 0.3061], ["S", "3d", 0.0928, 0.5782, 0.2589], ["S", "3d", 0.0944, 0.2452, 0.5405], ["S", "3d", 0.2456, 0.1537, 0.0111], ["S", "3d", 0.5164, 0.0923, 0.7523]], "relaxed_in": "r²SCAN", "starting_structure": "a guess, made by putting other elements into another crystal's structure, and relaxing or resizing it with learned potentials"}, "ground_state": {"method": "r²SCAN", "program": "dft", "energy_above_hull_meV_per_atom": 0, "magnetic_order": "none"}, "notes_on_the_results": {"notes": ["Its lines under 50 cm⁻¹ aren't counted among the strongest, in the shares or in the efficiencies. They lie close to the laser's own line, and their areas go nearly as the inverse square of an unsure frequency. As calculated, and in percent of the strongest line above 50 cm⁻¹, the area is 6 at 49 cm⁻¹.", "The line at 345 cm⁻¹ is 94% as strong as the strongest, so a small error could make them change places.", "In the vibration at 343 cm⁻¹, with the largest move of an atom taken as 0.1 Å, the first-order changes of length include 0.00 to +0.10 Å for Sn–S (2.35 to 2.41 Å long, and changing most at 2.41) and −0.06 to +0.01 Å for La–S (2.85 to 3.42 Å long, and changing most at 3.10).", "For the three strongest lines above 50 cm⁻¹, the sites with at least 15% of the kinetic energy are: S3 (86%) in the A line at 343 cm⁻¹; S6 (85%) in the A line at 345 cm⁻¹; S1 (48%) and S2 (24%) in the E line at 183 cm⁻¹. An element's sites are numbered in the structure's order.", "With a least direct gap of only 2.68 eV in r²SCAN, the Raman strengths are rough, and in our test a gap of 1.2 eV gave ZnO the wrong strongest line. They grow fast as a gap narrows, so any error in the gap shows in them, and a laser of 2.33 eV that is near the real gap, or above it, gives other strengths, by resonance.", "Polar modes are given at their transverse frequencies, with only the Raman area that is scattered within about 15 cm⁻¹ of those. Their longitudinal and oblique waves scatter at other frequencies, up to 404 cm⁻¹, and are left out of the lines, the total and the shares."]}, "run_times": {"this_property": ["r²SCAN DFPT Γ-point phonons, permittivity and Born charges with their ground state (23 atoms, 36 k-points, further k-points of its own for the field's response): 2.6 min on 16 vCPUs (Intel Xeon).", "r²SCAN DFPT Raman tensors and χ⁽²⁾ with their ground state (23 atoms, 36 k-points, further k-points of its own for the field's response): 5.6 min on 16 vCPUs (Intel Xeon).", "Together these used 2.2 vCPU-hours."]}}